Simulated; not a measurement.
{"formula": "La4SnAs2", "space_group": "I-42d", "property": "a calculation that gave no result", "of": {"calculation": "magnetocrystalline anisotropy", "settings": {"functional": "r2SCAN", "self-consistent": false}}, "method": {"name": "magnetocrystalline anisotropy, for the crystal as relaxed in r²SCAN+rVV10", "program": "dft"}, "caution": "The crystal's structure or ground state is in some doubt; see the notes after the results.", "structure": {"cell": {"a": 9.456, "c": 9.307}, "sites": [["La", "16e", 0.0629, 0.1727, 0.3148], ["Sn", "4a", 0, 0, 0], ["As", "8d", 0.3665, 0.25, 0.125]], "relaxed_in": "r²SCAN+rVV10", "starting_structure": "a guess, made by putting other elements into another crystal's structure, and relaxing or resizing it with learned potentials"}, "ground_state": {"method": "r²SCAN+rVV10", "program": "dft", "energy_above_hull_meV_per_atom": 50, "magnetic_order": "ferromagnetic", "kind_of_order_is_decided_in_this_method": false}, "notes_on_the_results": {"notes": ["The anisotropy is not settled, since the spins' response to spin–orbit coupling could not be solved.", "The remaining notes are on the crystal's structure and ground state.", "The magnetic order is undecided, since a rougher run with opposed spins, which are slight within the atomic spheres, ended near or below parallel spins and wasn't followed up. DFT often gives a metal weak moments that the real one lacks, so this one's may not be real."]}, "run_times": {"this_calculation": ["r²SCAN single point with force-theorem magnetic anisotropy, stopped by an error (14 atoms, 5×5×5 k-mesh, spin-polarised): 1.9 min on 16 vCPUs (AMD EPYC)."]}}